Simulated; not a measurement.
{"subject": "Diffusion of F as an interstitial along the (011) twin boundary of NiSi (MnP type)", "series": ["Interstitials diffusing along the (011) twin boundary of NiSi (MnP type), in which the moving element changes", "Diffusion of F as an interstitial along grain boundaries of NiSi (MnP type), in which the boundary changes"], "method": "Plane-wave PAW r²SCAN, at a cutoff of 570 eV, with no spin–orbit coupling, zero-point energy, tunnelling or entropy. The periodic cell has 160 sites and one defect, 8.3 Å from its images. Its size is fixed, as are the atoms at its second boundary, 14.4 Å away. The perfect crystal's cell has 96 sites, and meshes that are about as dense. A learned potential proposed the defect's forms and the hops between them, some of several atoms at once, within about 4.5 Å of the boundary. An optimiser of ours then relaxed on r²SCAN's forces the forms that might be lowest, and the forms and saddles of the lowest routes, aiming at 0.03 eV/Å, on 6 k-points and with a Gaussian smearing of 0.25 eV. Those runs had no spin. Hops in which atoms pass from site to site in a ring round the cell, or that take an antisite about half its width from the rest of the defect, were left out. Each relaxed hop was traced from end to end, in steps that move no atom by more than about 1 Å, so a short one may have no points but its ends and its top. No frequencies were calculated. Each energy is a single point on 31 k-points, with a search for lower electronic states, extrapolated from a smearing of 0.15 eV. There the program solves a few k-points and interpolates to the rest, and the search's trials take a coarser mesh. The other methods are such single points on r²SCAN's deciding structures, on 31 k-points, scaled to their own volume of NiSi: PBEsol (510 eV, lengths × 0.9978) and RPBE (510 eV, lengths × 1.0162). Lengths, charges and moments are r²SCAN's. A route is a chain of hops that carries F on without end, at least partly along the named direction, and its migration barrier is its highest point over that defect's lowest form. Each migration barrier counts from the lowest state in its own cell, so where the boundary binds the mover it can have a higher one than the crystal and still carry more.", "known_errors": "In random cases without a gap, a second search, twice as hard and on another potential, changed the easiest direction's value by 0.03 eV on average (2% of the mean value), and by over 0.1 eV in 4 of 32, and the other direction's by 0.02 eV on average (1% of the mean value), and by over 0.1 eV in 3 of 32. In tests, mostly of metals' grain boundaries, a new search in a cell of about twice the area changed the easiest direction's value by 0.15 eV on average (8% of the mean value), and by over 0.1 eV in 7 of 12, and the other direction's by 0.13 eV on average (6% of the mean value), and by over 0.1 eV in 3 of 11. One ordered boundary or interface at 0 K isn't a real one, which is more disordered and has many routes.", "lab_check": "Too few measurements could be compared to pass or fail our migration barriers in conducting compounds. The mean error of r²SCAN was 1.56 eV for 3 loosely measured activation energies of guests in films of TiN (205% of their size, with all of ours too high). Such measurements disagree widely, and a film may have open gaps between its grains.", "clean_boundary": {"method": "r²SCAN", "crystal": "MnP type", "disorientation_deg": 62.13, "energy_J_m2": 0.279, "excess_volume_A": 0.04, "work_of_separation_J_m2": 3.16, "roomiest_hole_radius_A": 1.95, "roomiest_hole_radius_in_the_bulk_A": 1.93, "repeat_in_coincidence_cells": 1, "found_by": "A search of 854 trials on interatomic potentials, ranked by the learned PET-MAD, varied the grains' slide, the boundary's number of atoms and its repeat, at the crystal's composition. r²SCAN relaxed the lowest candidates, and this is the lowest of those that ended soundly, or the simplest that ties with it."}, "doubts": ["Some of these results are doubtful; see the notes after them."], "in_the_perfect_crystal": [{"defect": "F as an interstitial", "searched": {"PET-MAD": {"starts": 33, "forms": 4, "paths": 173}, "r²SCAN": {"forms": 4, "paths": 2, "further_tops_looked_at": 12}}, "forms": [{"form": "A", "F": {"neighbours_A": {"Si": [1.63], "Ni": [1.98, 2.13]}, "next_atom_beyond_those_A": 2.68, "Voronoi_volume_A3": 11.4, "Bader_charge_e": -0.93}, "atoms_between_sites": ["F", "Si"], "host_atoms_well_off_their_sites": 1, "over_the_lowest_form_eV": {"r²SCAN": 0.0}}, {"form": "B", "F": {"neighbours_A": {"Si": [1.8, 1.8]}, "next_atom_beyond_those_A": 2.52, "Voronoi_volume_A3": 12.0, "Bader_charge_e": -1.0}, "atoms_between_sites": ["F", "Ni"], "host_atoms_well_off_their_sites": 1, "over_the_lowest_form_eV": {"r²SCAN": 0.16}}, {"form": "C", "F": {"neighbours_A": {"Si": [1.68], "Ni": [2.05, 2.1]}, "next_atom_beyond_those_A": 2.68, "Voronoi_volume_A3": 11.5, "Bader_charge_e": -0.92}, "antisites": ["F on Si"], "atoms_between_sites": ["Si"], "host_atoms_well_off_their_sites": 1, "over_the_lowest_form_eV": {"r²SCAN": 0.19}}], "main_hops": [{"hop": 1, "between_forms": ["B", "B"], "atoms_that_move_A": [["F", 0.83]], "F_at_the_top": {"neighbours_A": {"Si": [1.72]}, "next_atom_beyond_those_A": 2.18, "Voronoi_volume_A3": 12.1, "Bader_charge_e": -0.96}, "top_over_its_two_ends_eV": {"r²SCAN": [0.08, 0.08]}, "top_over_the_lowest_form_eV": {"r²SCAN": 0.24}}, {"hop": 2, "between_forms": ["B", "C"], "atoms_that_move_A": [["F", 1.96], ["Ni", 1.77], ["Si", 1.07]], "F_at_the_top": {"neighbours_A": {"Si": [1.77, 1.77]}, "next_atom_beyond_those_A": 2.23, "Voronoi_volume_A3": 10.5, "Bader_charge_e": -1.02}, "top_over_its_two_ends_eV": {"r²SCAN": [0.52, 0.48]}, "top_over_the_lowest_form_eV": {"r²SCAN": 0.68}}], "lowest_route_in_any_direction": {"hops_in_a_repeat": 3, "repeat_A": 3.34, "highest_hop": 2, "migration_barrier_eV": {"r²SCAN": 0.68, "PBEsol": 0.47, "RPBE": 0.6}}}], "at_the_boundary": [{"defect": "F as an interstitial", "searched": {"PET-MAD": {"starts": 78, "forms": 20, "paths": 432}, "r²SCAN": {"forms": 6, "paths": 7, "further_tops_looked_at": 13}}, "forms": [{"form": "A", "F": {"height_A": 0.04, "neighbours_A": {"Si": [1.79, 1.82]}, "next_atom_beyond_those_A": 2.67, "Voronoi_volume_A3": 12.8, "Bader_charge_e": -0.98}, "atoms_between_sites": ["F", "Ni"], "host_atoms_well_off_their_sites": 1, "over_the_lowest_form_eV": {"r²SCAN": 0.0}}, {"form": "B", "F": {"height_A": 1.77, "neighbours_A": {"Si": [1.63], "Ni": [2.02, 2.09]}, "next_atom_beyond_those_A": 2.72, "Voronoi_volume_A3": 12.1, "Bader_charge_e": -0.92}, "atoms_between_sites": ["F", "Si"], "host_atoms_well_off_their_sites": 1, "over_the_lowest_form_eV": {"r²SCAN": 0.02}}, {"form": "C", "F": {"height_A": 1.01, "neighbours_A": {"Si": [1.69], "Ni": [2.08, 2.1, 2.19]}, "next_atom_beyond_those_A": 2.73, "Voronoi_volume_A3": 11.2, "Bader_charge_e": -0.92}, "over_the_lowest_form_eV": {"r²SCAN": 0.09}}, {"form": "D", "F": {"height_A": 1.85, "neighbours_A": {"Si": [1.67], "Ni": [1.99, 2.13]}, "next_atom_beyond_those_A": 2.36, "Voronoi_volume_A3": 11.2, "Bader_charge_e": -0.93}, "over_the_lowest_form_eV": {"r²SCAN": 0.25}}, {"form": "E", "F": {"height_A": 1.03, "neighbours_A": {"Si": [1.67]}, "next_atom_beyond_those_A": 2.03, "Voronoi_volume_A3": 11.4, "Bader_charge_e": -0.94}, "atoms_between_sites": ["F", "Si"], "host_atoms_well_off_their_sites": 1, "over_the_lowest_form_eV": {"r²SCAN": 0.27}}], "main_hops": [{"hop": 1, "between_forms": ["C", "B"], "atoms_that_move_A": [["F", 1.29], ["Si", 1.11]], "F_at_the_top": {"height_A": 1.59, "neighbours_A": {"Si": [1.64], "Ni": [1.87]}, "next_atom_beyond_those_A": 2.4, "Voronoi_volume_A3": 11.1, "Bader_charge_e": -0.93}, "top_over_its_two_ends_eV": {"r²SCAN": [0.54, 0.6]}, "top_over_the_lowest_form_eV": {"r²SCAN": 0.62}}, {"hop": 2, "between_forms": ["D", "E"], "atoms_that_move_A": [["F", 1.61]], "F_at_the_top": {"height_A": 1.31, "neighbours_A": {"Si": [1.9, 1.97], "Ni": [2.03]}, "next_atom_beyond_those_A": 2.3, "Voronoi_volume_A3": 10.8, "Bader_charge_e": -0.94}, "top_over_its_two_ends_eV": {"r²SCAN": [0.42, 0.4]}, "top_over_the_lowest_form_eV": {"r²SCAN": 0.67}}, {"hop": 3, "between_forms": ["B", "E"], "atoms_that_move_A": [["Si", 1.17], ["F", 1.15]], "F_at_the_top": {"height_A": 1.46, "neighbours_A": {"Si": [1.66]}, "next_atom_beyond_those_A": 2.11, "Voronoi_volume_A3": 11.0, "Bader_charge_e": -0.95}, "top_over_its_two_ends_eV": {"r²SCAN": [0.68, 0.43]}, "top_over_the_lowest_form_eV": {"r²SCAN": 0.7}}, {"hop": 4, "between_forms": ["C", "D"], "atoms_that_move_A": [["F", 1.83]], "F_at_the_top": {"height_A": 1.38, "neighbours_A": {"Ni": [1.94, 2.02], "Si": [2.05, 2.08]}, "next_atom_beyond_those_A": 2.5, "Voronoi_volume_A3": 10.7, "Bader_charge_e": -0.87}, "top_over_its_two_ends_eV": {"r²SCAN": [0.63, 0.46]}, "top_over_the_lowest_form_eV": {"r²SCAN": 0.71}}, {"hop": 5, "between_forms": ["A", "E"], "atoms_that_move_A": [["Ni", 2.53], ["F", 1.04]], "F_at_the_top": {"height_A": 0.16, "neighbours_A": {"Si": [1.69, 2.16], "Ni": [1.92]}, "next_atom_beyond_those_A": 2.45, "Voronoi_volume_A3": 11.3, "Bader_charge_e": -0.95}, "top_over_its_two_ends_eV": {"r²SCAN": [0.86, 0.59]}, "top_over_the_lowest_form_eV": {"r²SCAN": 0.86}}], "lowest_route_along_[100]": {"hops_in_a_repeat": 12, "repeat_A": {"[100]": 5.11, "[01-1]": 6.5}, "highest_hop": 5, "migration_barrier_eV": {"r²SCAN": 0.86, "PBEsol": 0.86, "RPBE": 0.79}}, "lowest_route_along_[01-1]": {"hops_in_a_repeat": 8, "repeat_A": {"[100]": 0.0, "[01-1]": 6.5}, "highest_hop": 4, "migration_barrier_eV": {"r²SCAN": 0.71, "PBEsol": 0.69, "RPBE": 0.62}}}], "result": {"in the perfect crystal": {"migration_barrier_eV": {"r²SCAN": 0.68, "PBEsol": 0.47, "RPBE": 0.6}}, "along [100]": {"migration_barrier_eV": {"r²SCAN": 0.86, "PBEsol": 0.86, "RPBE": 0.79}}, "along [01-1]": {"migration_barrier_eV": {"r²SCAN": 0.71, "PBEsol": 0.69, "RPBE": 0.62}}, "segregation_energy_eV_negative_if_bound": {"r²SCAN": -0.58, "PBEsol": -0.62, "RPBE": -0.53}, "easiest_top_over_the_lowest_state_in_the_perfect_crystal_eV": {"r²SCAN": 0.14, "PBEsol": 0.07, "RPBE": 0.09}, "easiest_direction_less_the_perfect_crystal_eV": {"r²SCAN": 0.04, "PBEsol": 0.23, "RPBE": 0.02}, "agreement": "In PBEsol the migration barrier is higher along the boundary. In r²SCAN and RPBE the difference is within 0.05 eV of zero. They span 0.21 eV, or 91% of the largest.", "with_the_segregation_energy_counted": {"about": "That difference plus the segregation energy is the change in the activation energy of the flux that this defect carries, while it's dilute and in equilibrium with the perfect crystal. A strongly bound one soon fills its sites, and then gains less. Another defect may carry more.", "easiest_direction_less_the_perfect_crystal_eV": {"r²SCAN": -0.54, "PBEsol": -0.4, "RPBE": -0.5}, "agreement": "The methods agree on the sign. In r²SCAN, PBEsol and RPBE that flux has a lower activation energy along the boundary. They span 0.14 eV, or 26% of the largest."}, "log10_rates": {"about": "The common logarithm of (kT/h) exp(−E/kT), per second, with that migration barrier as E. The prefactor is assumed, and entropies and correlation are left out, so it may be off by a few powers of ten. It's for a defect that is already there.", "at_100_C": {"easiest direction": {"r²SCAN": 3.3, "PBEsol": 3.6, "RPBE": 4.5, "spread": 1.2}, "perfect crystal": {"r²SCAN": 3.7, "PBEsol": 6.5, "RPBE": 4.8, "spread": 2.8}}, "at_400_C": {"easiest direction": {"r²SCAN": 7.8, "PBEsol": 8.0, "RPBE": 8.5, "spread": 0.7}, "perfect crystal": {"r²SCAN": 8.1, "PBEsol": 9.6, "RPBE": 8.7, "spread": 1.5}}}}, "structures": {"of": "F as an interstitial, at the boundary, relaxed in r²SCAN", "cell_A": [[5.111, 6.4961, 0.0], [-5.111, 6.4961, 0.0], [0.0, 0.0, 28.746]], "boundary_at_z_A": 14.37, "symbols": "Ni Ni Ni Ni Si Si Si Si Si Si Si Si Ni Ni Ni Ni Si Si Si Si Si Si Si Si Ni Ni Ni Ni Si Si Si Si Ni Ni Ni Ni Si Si Si Si Ni Ni Ni Ni Si Si Si Si Ni Ni Ni Ni Si Si Si Si Ni Ni Ni Ni Si Si Si Si Ni Ni Ni Ni Si Si Si Si Ni Ni Ni Ni Si Si Si Si Ni Ni Ni Ni Si Si Si Si Ni Ni Ni Ni Ni Ni Ni Ni Si Si Si Si Ni Ni Ni Ni Si Si Si Si Ni Ni Ni Ni Si Si Si Si Ni Ni Ni Ni Si Si Si Si Ni Ni Ni Ni Si Si Si Si Ni Ni Ni Ni Si Si Si Si Ni Ni Ni Ni Si Si Si Si Ni Ni Ni Ni Si Si Si Si Ni Ni Ni Ni F", "lowest_form_A": [[1.28, 5.98, 0.0], [3.83, 2.73, 0.0], [3.83, 5.33, 0.0], [1.28, 2.09, 0.0], [4.71, 0.76, 0.95], [0.4, 4.01, 0.95], [2.26, 5.54, 1.96], [2.85, 2.29, 1.96], [4.82, 2.29, 26.79], [0.29, 5.54, 26.79], [2.96, 0.76, 27.8], [2.15, 4.01, 27.8], [1.28, 12.48, 0.0], [3.83, 9.23, 0.0], [3.83, 11.83, 0.0], [1.28, 8.58, 0.0], [4.71, 7.26, 0.95], [0.4, 10.51, 0.95], [2.26, 12.04, 1.96], [2.85, 8.79, 1.96], [4.82, 8.79, 26.79], [0.29, 12.04, 26.79], [2.96, 7.26, 27.8], [2.15, 10.51, 27.8], [1.22, 0.97, 2.67], [3.9, 4.22, 2.67], [3.8, 0.42, 3.06], [1.32, 3.67, 3.06], [0.35, 5.6, 3.82], [4.77, 2.35, 3.82], [2.93, 4.0, 4.76], [2.19, 0.76, 4.77], [3.87, 5.96, 5.55], [1.24, 2.71, 5.55], [3.8, 2.12, 5.89], [1.32, 5.37, 5.89], [4.74, 4.08, 6.65], [0.37, 0.82, 6.65], [2.91, 5.72, 7.62], [2.19, 2.46, 7.62], [1.24, 4.4, 8.39], [3.87, 1.15, 8.39], [1.34, 0.58, 8.72], [3.78, 3.83, 8.73], [4.76, 5.78, 9.46], [0.37, 2.51, 9.55], [2.2, 4.16, 10.47], [2.91, 0.9, 10.48], [1.28, 6.1, 11.3], [3.86, 2.85, 11.24], [3.82, 5.52, 11.5], [1.35, 2.29, 11.64], [0.37, 4.23, 12.35], [4.76, 0.98, 12.31], [2.37, 5.56, 13.36], [3.02, 2.46, 13.42], [3.75, 0.49, 14.3], [1.31, 3.67, 14.32], [1.3, 1.09, 14.37], [3.8, 4.29, 14.64], [0.1, 5.48, 15.41], [4.87, 2.3, 15.33], [2.91, 0.8, 16.34], [2.19, 4.09, 16.36], [3.91, 5.33, 17.16], [1.25, 2.13, 17.12], [1.24, 5.92, 17.49], [3.79, 2.72, 17.42], [4.71, 0.8, 18.29], [0.37, 3.98, 18.28], [2.22, 2.4, 19.2], [2.9, 5.66, 19.22], [1.22, 0.48, 20.03], [3.86, 3.72, 20.02], [1.32, 4.3, 20.35], [3.78, 1.08, 20.39], [0.35, 2.37, 21.12], [4.74, 5.61, 21.13], [2.18, 0.76, 22.1], [2.92, 4.0, 22.09], [3.87, 2.06, 22.87], [1.24, 5.31, 22.86], [3.79, 5.9, 23.19], [1.31, 2.66, 23.19], [0.37, 0.7, 23.98], [4.73, 3.95, 23.98], [2.9, 2.34, 24.94], [2.21, 5.58, 24.93], [3.87, 0.41, 25.69], [1.24, 3.66, 25.69], [1.34, 0.96, 26.08], [3.77, 4.21, 26.08], [1.22, 7.46, 2.66], [3.9, 10.71, 2.66], [3.8, 6.92, 3.06], [1.32, 10.16, 3.06], [0.35, 12.1, 3.82], [4.77, 8.85, 3.82], [2.93, 10.5, 4.77], [2.18, 7.25, 4.76], [3.88, 12.45, 5.56], [1.24, 9.2, 5.56], [3.8, 8.61, 5.88], [1.32, 11.86, 5.88], [4.75, 10.56, 6.66], [0.37, 7.32, 6.67], [2.94, 12.2, 7.63], [2.21, 8.96, 7.62], [1.25, 10.91, 8.36], [3.89, 7.67, 8.37], [1.32, 7.08, 8.75], [3.81, 10.32, 8.75], [4.77, 12.26, 9.55], [0.35, 9.03, 9.47], [2.21, 10.64, 10.46], [2.94, 7.42, 10.46], [1.23, 12.57, 11.22], [3.9, 9.36, 11.28], [3.78, 12.01, 11.63], [1.3, 8.74, 11.5], [0.28, 10.67, 12.33], [4.86, 7.42, 12.41], [2.13, 12.19, 13.34], [2.79, 8.77, 13.18], [3.93, 6.94, 14.37], [1.19, 10.33, 14.3], [2.67, 8.88, 15.31], [3.87, 10.79, 14.0], [0.41, 12.19, 15.37], [4.84, 8.93, 15.33], [2.9, 7.19, 16.59], [2.17, 10.66, 16.45], [3.85, 11.87, 17.31], [1.19, 8.6, 17.25], [1.33, 12.48, 17.52], [3.8, 9.22, 17.52], [4.77, 7.28, 18.27], [0.36, 10.5, 18.3], [2.2, 8.92, 19.27], [2.9, 12.18, 19.32], [1.23, 6.97, 20.02], [3.87, 10.22, 20.02], [1.3, 10.81, 20.39], [3.79, 7.54, 20.37], [0.35, 8.86, 21.14], [4.76, 12.11, 21.13], [2.18, 7.26, 22.09], [2.92, 10.51, 22.1], [3.87, 8.56, 22.86], [1.23, 11.8, 22.87], [3.8, 12.4, 23.2], [1.31, 9.15, 23.2], [0.37, 7.2, 23.98], [4.74, 10.45, 23.98], [2.9, 8.83, 24.93], [2.21, 12.08, 24.94], [3.87, 6.9, 25.69], [1.24, 10.15, 25.68], [1.34, 7.46, 26.08], [3.77, 10.7, 26.08], [6.37, -0.01, 14.42]], "top_of_the_easiest_route_A": [[1.28, 5.98, 0.0], [3.83, 2.73, 0.0], [3.83, 5.33, 0.0], [1.28, 2.09, 0.0], [4.71, 0.76, 0.95], [0.4, 4.01, 0.95], [2.26, 5.54, 1.96], [2.85, 2.29, 1.96], [4.82, 2.29, 26.79], [0.29, 5.54, 26.79], [2.96, 0.76, 27.8], [2.15, 4.01, 27.8], [1.28, 12.48, 0.0], [3.83, 9.23, 0.0], [3.83, 11.83, 0.0], [1.28, 8.58, 0.0], [4.71, 7.26, 0.95], [0.4, 10.51, 0.95], [2.26, 12.04, 1.96], [2.85, 8.79, 1.96], [4.82, 8.79, 26.79], [0.29, 12.04, 26.79], [2.96, 7.26, 27.8], [2.15, 10.51, 27.8], [1.21, 0.96, 2.67], [3.89, 4.21, 2.68], [3.79, 0.42, 3.06], [1.31, 3.66, 3.06], [0.33, 5.59, 3.82], [4.75, 2.34, 3.82], [2.91, 3.99, 4.77], [2.16, 0.74, 4.77], [3.85, 5.94, 5.56], [1.22, 2.69, 5.56], [3.77, 2.1, 5.9], [1.29, 5.34, 5.9], [4.72, 4.04, 6.67], [0.34, 0.8, 6.67], [2.89, 5.66, 7.63], [2.16, 2.42, 7.64], [1.2, 4.37, 8.39], [3.84, 1.12, 8.41], [1.28, 0.54, 8.75], [3.76, 3.78, 8.74], [4.72, 5.73, 9.55], [0.32, 2.49, 9.5], [2.16, 4.11, 10.48], [2.88, 0.85, 10.5], [1.18, 6.05, 11.23], [3.83, 2.78, 11.26], [3.71, 5.47, 11.62], [1.28, 2.24, 11.55], [0.27, 4.16, 12.33], [4.78, 0.88, 12.42], [2.09, 5.71, 13.36], [2.88, 2.42, 13.36], [3.8, 0.49, 14.42], [1.22, 3.79, 14.31], [1.12, 1.04, 13.77], [3.76, 4.34, 14.3], [0.38, 5.7, 15.32], [4.64, 2.45, 15.31], [3.04, 0.88, 16.56], [2.21, 4.09, 16.35], [3.9, 5.47, 17.04], [1.34, 2.18, 17.54], [1.35, 6.03, 17.43], [3.82, 2.8, 17.49], [4.86, 0.88, 18.29], [0.4, 4.12, 18.29], [2.29, 2.52, 19.41], [2.95, 5.7, 19.17], [1.27, 0.55, 19.98], [3.96, 3.8, 20.03], [1.36, 4.39, 20.39], [3.87, 1.11, 20.38], [0.36, 2.43, 21.12], [4.8, 5.68, 21.11], [2.21, 0.81, 22.07], [2.96, 4.06, 22.1], [3.9, 2.1, 22.85], [1.26, 5.34, 22.86], [3.83, 5.94, 23.19], [1.33, 2.69, 23.19], [0.39, 0.74, 23.98], [4.77, 3.99, 23.98], [2.91, 2.34, 24.92], [2.22, 5.59, 24.93], [3.88, 0.42, 25.68], [1.25, 3.66, 25.68], [1.34, 0.96, 26.08], [3.78, 4.21, 26.07], [1.21, 7.46, 2.67], [3.89, 10.71, 2.67], [3.79, 6.91, 3.06], [1.31, 10.16, 3.06], [0.34, 12.09, 3.82], [4.75, 8.84, 3.83], [2.91, 10.48, 4.77], [2.17, 7.23, 4.77], [3.84, 12.43, 5.56], [1.22, 9.18, 5.56], [3.77, 8.59, 5.9], [1.29, 11.84, 5.9], [4.71, 10.54, 6.66], [0.33, 7.29, 6.66], [2.88, 12.17, 7.63], [2.15, 8.91, 7.63], [1.2, 10.86, 8.4], [3.83, 7.61, 8.39], [1.27, 7.02, 8.73], [3.74, 10.28, 8.73], [4.7, 12.22, 9.51], [0.32, 8.97, 9.53], [2.13, 10.62, 10.49], [2.83, 7.36, 10.45], [1.2, 12.55, 11.3], [3.8, 9.31, 11.21], [3.73, 11.96, 11.59], [1.26, 8.73, 11.62], [0.23, 10.64, 12.4], [4.66, 7.44, 12.23], [2.16, 12.12, 13.38], [2.88, 8.94, 13.34], [3.78, 6.97, 14.28], [1.25, 10.17, 14.37], [1.25, 7.61, 14.37], [3.81, 10.88, 14.26], [0.33, 12.13, 15.22], [4.65, 8.98, 15.2], [2.9, 7.41, 16.3], [2.3, 10.66, 16.32], [3.95, 11.92, 17.15], [1.24, 8.73, 17.01], [1.37, 12.46, 17.51], [3.86, 9.27, 17.41], [4.73, 7.3, 18.25], [0.38, 10.58, 18.22], [2.23, 8.96, 19.14], [2.97, 12.23, 19.22], [1.29, 7.02, 20.0], [3.89, 10.27, 19.99], [1.36, 10.87, 20.29], [3.81, 7.6, 20.34], [0.44, 8.92, 21.11], [4.78, 12.15, 21.12], [2.22, 7.28, 22.08], [2.93, 10.54, 22.06], [3.89, 8.59, 22.85], [1.27, 11.85, 22.84], [3.81, 12.43, 23.18], [1.34, 9.18, 23.19], [0.39, 7.23, 23.98], [4.75, 10.48, 23.97], [2.91, 8.84, 24.93], [2.22, 12.09, 24.92], [3.88, 6.91, 25.68], [1.25, 10.16, 25.69], [1.34, 7.46, 26.08], [3.78, 10.71, 26.07], [-3.91, 7.92, 15.76]]}, "notes_on_the_results": {"doubts": ["For F as an interstitial, at the boundary: its lowest form also has Ni of the clean cell over 0.7 Å from any site, as when the guest pushes an atom aside or takes its place.", "For F as an interstitial, in the perfect crystal: its route in any direction passes a form with an atom on another element's site, and such routes weren't sought systematically.", "For F as an interstitial, in the perfect crystal: its lowest form also has Si of the clean cell over 0.7 Å from any site, as when the guest pushes an atom aside or takes its place. Its routes don't pass that form, so its barriers assume equilibrium between the forms, and leaving it may take more."]}, "run_times": ["search for forms and paths on the learned potential PET-MAD (161 atoms): 4,429 s on 16 vCPUs (Intel Xeon).", "r²SCAN relaxations of forms, paths and saddles in the DFT code, 19 runs (161 atoms): 121 to 1,821 s each on 16 vCPUs (AMD EPYC, AMD EPYC 9755, Intel Xeon, Intel Xeon 6975P-C, Intel Xeon Platinum 8259CL).", "search for forms and paths on the learned potential PET-MAD, 13 runs (97 to 161 atoms): 2 to 1,382 s each on 8 vCPUs (AMD EPYC, Intel Xeon).", "r²SCAN single point, with a search for lower electronic states, in the DFT code, 11 runs (160 to 161 atoms): 50 to 73 s each on one H100.", "PBEsol stresses of the perfect crystal, for its lattice, in the DFT code (8 atoms): 54 s on 16 vCPUs (AMD EPYC).", "PBEsol single point, with a search for lower electronic states, in the DFT code, 6 runs (160 to 161 atoms): 25 to 36 s each on one H100.", "RPBE stresses of the perfect crystal, for its lattice, in the DFT code (8 atoms): 49 s on 16 vCPUs (AMD EPYC).", "RPBE single point, with a search for lower electronic states, in the DFT code, 6 runs (160 to 161 atoms): 26 to 33 s each on one H100.", "r²SCAN relaxations of forms, paths and saddles in the DFT code, 9 runs (97 atoms): 160 to 1,839 s each on 8 vCPUs (AMD EPYC, AMD EPYC 9755).", "r²SCAN single point, with a search for lower electronic states, in the DFT code, 6 runs (96 to 97 atoms): 501 to 765 s each on 8 vCPUs (AMD EPYC, Intel Xeon).", "PBEsol single point, with a search for lower electronic states, in the DFT code, 3 runs (96 to 97 atoms): 267 to 351 s each on 8 vCPUs (AMD EPYC, AMD EPYC 9755, Intel Xeon).", "RPBE single point, with a search for lower electronic states, in the DFT code, 3 runs (96 to 97 atoms): 281 to 460 s each on 8 vCPUs (AMD EPYC, AMD EPYC 9755)."]}